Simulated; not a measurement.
{"series": "Substitutional Fe at the 1/2⟨111⟩ edge dislocation in bcc elements", "what_changes": "the host", "about": "These values are gathered from the members' own records, and the series may have further members that aren't given here. A pair of members is compared in the methods that have both. The methods disagree on it if two put it in opposite orders, each by more than any stated margin, and it's otherwise too close to tell if one is within that margin. Signs are counted likewise. A percentage is null where the mean size is within the margin. Agreement between methods doesn't show that they're right.", "quantities": [{"quantity": "the binding energy at the best place found, in eV (positive for attraction)", "methods_and_checks": ["Plane-wave PAW DFT, on periodic arrays of dislocations 1 to 4 nm apart. PBEsol relaxed the structures, or RPBE those of Fe, Co and Ni, and the other methods are single points. This kind of calculation narrowly missed its check against measurements. r²SCAN gave 9 of 13 bindings within a factor of 1.5 (median error 18%), while H in Al, N in Fe, O in Ta and Ag in Al were 36 to 70% too weak. Differences between like cases had 13 of 16 signs right, but a median error of 53%, where 50% was allowed. That covers only the hosts Al, Fe, Ni, Cu, Ag, Ta and W."], "members": [{"member": "Nb", "PBEsol": 0.7, "r²SCAN": 0.54, "RPBE": 0.62}, {"member": "Mo", "note": "Its record lists doubts.", "PBEsol": 1.14, "r²SCAN": 0.79, "RPBE": 0.88}, {"member": "Ta", "PBEsol": 0.83, "r²SCAN": 0.72, "RPBE": 0.76}, {"member": "W", "note": "Its record lists doubts.", "PBEsol": 1.42, "r²SCAN": 1.13, "RPBE": 1.16}], "agreement": {"margin": 0.03, "all methods": {"on_each_member's_sign": {"agree": 4, "disagree": 0}, "on_each_pair's_order": {"agree": 6, "disagree": 0}}, "r²SCAN against PBEsol": {"on_each_member's_sign": {"agree": 4, "disagree": 0}, "on_each_pair's_order": {"agree": 6, "disagree": 0}, "mean_difference": -0.227, "mean_absolute_difference_as_percent_of_the_mean_size": 22.2, "mean_absolute_difference_in_changes_between_members_as_percent_of_their_mean_size": 34.4}, "RPBE against PBEsol": {"on_each_member's_sign": {"agree": 4, "disagree": 0}, "on_each_pair's_order": {"agree": 6, "disagree": 0}, "mean_difference": -0.167, "mean_absolute_difference_as_percent_of_the_mean_size": 16.4, "mean_absolute_difference_in_changes_between_members_as_percent_of_their_mean_size": 30.4}}}]}